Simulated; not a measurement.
{"formula": "GeI2O6F2", "space_group": "P2_1", "property": "orbital make-up of the electronic states", "method": {"name": "r²SCAN+rVV10, with Löwdin's projections of the states", "program": "our DFT code", "known_error": "In our tests on 61 crystals, our DFT code and VASP agreed within 0.05 eV on a centre and 1 point on a share nine times in ten, but another choice of orbitals often changes a share by 10 to 60% of itself, and typically moves a centre by 0.1 eV, or by 0.3 for an early metal's d and 0.7 for a metal's p."}, "notes": ["Our DFT code projects the states on free atoms' orbitals, made orthogonal by Löwdin's method, and our own script averages over energy, so counts and shares are approximate.", "A shell's centre is the mean energy of the middle 80% of its filled states, over all its element's atoms, and its marks are the means around their 10% and 90% points. Its count includes its share of the bonds, so a formally empty shell has one too.", "What a shell has below the lowest energy that is counted, as in the 2s bands of N, O and F, is left out, so its count can be short.", "Energies are from the valence-band top, and states are counted down to −12 eV, or −17 for Ge 4s. A shell may have gaps between its marks, so its centre is a mean and needn't be a level. Weight in a distant band can pull a mark far out, and the centre too.", "The shares of the highest filled and the lowest empty state are means over any states that are degenerate with them. Those within 0.3 eV can differ, since a flatter band nearby can outweigh that state.", "The rest of the states lies in shells that aren't named, such as most elements' outer s, or in no orbital, as between the atoms.", "These states are calculated without spin–orbit coupling, which would split I 5p.", "The remaining notes are on the crystal's structure and ground state.", "The gap in r²SCAN+rVV10 is typically 20 to 30% too narrow, by our tests."], "values": {"filled_shells": {"Ge 4s": {"electrons_per_atom": 0.6, "centre_eV": -8.13, "lower_mark_eV": -11.6, "upper_mark_eV": -3.8}, "Ge 4p": {"electrons_per_atom": 0.9, "centre_eV": -5.15, "lower_mark_eV": -8.8, "upper_mark_eV": -2.2}, "I 5p": {"electrons_per_atom": 2.2, "centre_eV": -4.84, "lower_mark_eV": -7.3, "upper_mark_eV": -1.5}, "O 2p": {"electrons_per_atom": 4.9, "centre_eV": -2.13, "lower_mark_eV": -6.3, "upper_mark_eV": -0.3}, "F 2p": {"electrons_per_atom": 5.6, "centre_eV": -3.08, "lower_mark_eV": -5.4, "upper_mark_eV": -1.3}}, "shares_within_0.3_eV_of_the_valence_band_top_percent": {"O 2p": 84, "I 5p": 5, "F 2p": 3, "the rest": 8}, "shares_within_0.3_eV_of_the_conduction_band_bottom_percent": {"I 5p": 47, "O 2p": 23, "Ge 4s": 9, "F 2p": 3, "Ge 4p": 1, "the rest": 16}, "shares_of_the_highest_filled_state_percent": {"O 2p": 82, "I 5p": 5, "F 2p": 3, "the rest": 10}, "shares_of_the_lowest_empty_state_percent": {"I 5p": 44, "O 2p": 19, "Ge 4s": 15, "F 2p": 4, "the rest": 17}}, "structure": {"cell": {"a": 5.203, "b": 9.444, "c": 6.154, "beta": 105.61}, "sites": [["Ge", "2a", 0.1892, 0, 0.292], ["I", "2a", 0.1979, 0.3923, 0.3649], ["I", "2a", 0.4228, 0.6172, 0.0487], ["O", "2a", 0.0501, 0.88, 0.471], ["O", "2a", 0.1332, 0.6062, 0.7988], ["O", "2a", 0.1472, 0.5777, 0.2852], ["O", "2a", 0.3309, 0.1281, 0.1212], ["O", "2a", 0.4851, 0.4323, 0.1236], ["O", "2a", 0.4844, 0.4025, 0.6178], ["F", "2a", 0.0901, 0.8743, 0.0665], ["F", "2a", 0.2866, 0.127, 0.5208]], "relaxed_in": "r²SCAN+rVV10", "starting_structure": "a guess, made by putting other elements into another crystal's structure, and relaxing or resizing it with learned potentials"}, "ground_state": {"method": "r²SCAN+rVV10", "program": "our DFT code", "energy_above_hull_meV_per_atom": 0, "magnetic_order": "none"}, "run_times": {"this_property": ["Our DFT code, r²SCAN+rVV10 single point with density of states (22 atoms, 75 k-points, 660-point k-mesh for the density of states): 97 s on 16 vCPUs (Intel Xeon)."]}}